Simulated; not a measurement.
{"material": "Fm-3m TbAs(100) on P4/nmm SnO(001)", "family": "metals on semiconductors and insulators", "design": {"substrate": "SnO", "film": "TbAs", "fit": 1}, "method": "One abrupt interface between two stoichiometric slabs in vacuum, at 0 K, with the film strained to the substrate. Indices are on the axes of each space group's standard setting. Each crystal was relaxed beforehand in r²SCAN+rVV10 in VASP. The learned potential PET-MAD ranked its faces and endings, and with D3 chose the arrangement, and but for magnetic metals and some other magnets set the film's thinning and inner displacements and each slab's far face, which DFT holds as they are. r²SCAN+rVV10 in our DFT code (PAW, 480 eV, dipole correction) relaxed up to 6 Å on each side of the interface, and the same atoms of each slab alone, for up to three pairs of endings. The values are those of the pair with the highest work of separation less the cost of its two cuts, which is the potential's less what the bare slabs gain in DFT. Band edges are those of the unstrained bulk crystals in HSE06, plus any spin–orbit shift from r²SCAN in VASP, lined up by the atoms' potentials in each slab's middle, and followed to the interface along any field there.", "check_against_measurements": {"summary": "The barriers were compared with published measurements on 249 pairs, whatever face was measured and with a pair's two barriers related by its measured gap, and were 0.45 eV off for electrons and 0.53 for holes (root mean square), with the largest misses on wide gaps. Their differences between two substrates under one metal beat predicting none, though for electrons only narrowly without the gaps of over 5 eV, but those between two metals on one substrate didn't: they were 0.44 eV off against 0.38, though 70% of those measured at 0.2 eV or more had the right sign. The works were compared with those of 62 pairs, mostly from liquid drops on ceramics or glass and then raised by 28% (the median by which the solid metals' calculated surface energies exceed their liquids' measured surface tensions), and were 0.76 J/m² too high on average, most of all on nitrides, SiC and diamond, and their differences were worse than predicting none (1.04 against 0.54 J/m²). The dipole is unchecked. Where two metals' barriers were calculated to differ by 0.65 eV or more, the measured difference was typically a third of that, so a ranking of metals is the calculation's, and may not hold in real contacts. The 25 electron barriers that were calculated at 0.6 eV or less, with 1.5 eV or more for holes, were 0.5 eV too low on average. About a fifth of the library was added after this comparison: most of its magnets, ordered alloys and semimetals, every crystal of over 24 atoms, and those with Pr, Nd or a noble gas. Eleven electron barriers with those metals, seven of them Cr's, were then 0.77 eV off, or 0.43 without Cr on BN, which was 2.2 eV too low. Three more were stopped unfinished.", "properties": {"electron barrier": {"bar": "missed, with an error in a change of substrate of 0.63 eV, against a bar of 0.40 and 1.31 for predicting no change", "least_change_taken_as_resolved": "0.65 eV"}, "hole barrier": {"bar": "missed, with an error in a change of substrate of 0.80 eV, against a bar of 0.40 and 1.71 for predicting no change", "least_change_taken_as_resolved": "0.8 eV"}}, "failed": {"a barrier's change between two metals on one substrate": "an error of 0.44 eV, against a bar of 0.40 and 0.38 for predicting no change", "work of separation": "an error in a change of 1.04 J/m², against a bar of 0.45 and 0.54 for predicting no change"}}, "known_limit": "Against measurements of liquid metals on crystals with a gap, this method's works of separation did worse than predicting no change. They are those of ideal, clean faces, and can be many times the measured ones, above all on diamond, SiC and nitrides. Where our DFT code holds a lanthanide's 4f shell in the core, it uses pslibrary's PAW files with an added f projector. That projector was set by agreement with VASP, so a repeat in VASP isn't wholly independent.", "warnings": ["The 4f electrons of Tb are held in the core, as for a trivalent atom, by pslibrary's PAW files with an added f projector that was set by agreement with VASP.", "Nothing tests how far the two crystals would react in time, or whether this interface could be grown. Other faces, endings or oxygen contents can give very different values."], "caution": "Some of these results are doubtful; see the notes after them.", "substrate": {"formula": "SnO", "space_group": "P4/nmm", "lattice_lengths_A": [3.797, 3.797, 4.771], "face": "(001)", "cells_in_the_ending": 1, "outer_planes_before_relaxing": "Sn, O₂ at 1.2 Å, Sn at 2.3 Å", "on_the_relaxed_bare_face": "each element's outermost atom lies at a depth of 0.0 Å for Sn and 1.2 Å for O", "hse06_gap_eV": 0.24, "r2scan_rvv10_gap_without_spin_orbit_coupling_eV": -0.01, "spin_orbit_coupling_included": true, "bare_ionisation_energy_eV": 4.36, "bare_electron_affinity_eV": 4.12}, "film": {"formula": "TbAs", "space_group": "Fm-3m", "lattice_lengths_A": [5.824, 5.824, 5.824], "face": "(100)", "cells_in_the_ending": 1, "outer_planes_before_relaxing": "TbAs, TbAs at 2.9 Å", "on_the_relaxed_bare_face": "each element's outermost atom lies at a depth of 0.0 Å for As and 0.1 Å for Tb", "note": "The lattice lengths are the unstrained crystal's, and the bare levels the strained film's.", "bare_work_function_eV": 4.07}, "fit": "4 cells of TbAs(100) on 5 of SnO(001), with [01-1] along [120], in 72.1 Å² and 132 atoms; the film is strained by +3.1% and +3.1% in the plane and −0.7% along its normal", "values": {"electron_barrier_eV": -0.08, "hole_barrier_eV": 0.32, "work_of_separation_J_per_m2": 0.4, "shortest_distance_across_A": 3.2, "interface_dipole_eV": 0.02}, "standard_errors": {"electron_barrier_eV": 0.2, "hole_barrier_eV": 0.2, "interface_dipole_eV": 0.2}, "definitions": {"electron_barrier_eV": "The substrate's conduction edge less the Fermi level.", "hole_barrier_eV": "The Fermi level less the substrate's valence edge.", "work_of_separation_J_per_m2": "The energy to part the interface into two relaxed slabs, with the film still strained.", "shortest_distance_across_A": "The shortest distance between an atom of the substrate and one of the film.", "interface_dipole_eV": "How far joining raises the film's levels against the substrate's, from where a common vacuum level puts them.", "standard_errors": "Rough allowances for tied endings, a field in a slab, charge in r²SCAN's bands or a semimetal's gap on the k-mesh. They aren't statistical, and leave out the method's own error."}, "search": ["the learned potential PET-MAD, with D3's dispersion, relaxed 32 placings, and has a work of separation of 0.43 J/m² for this one", "SnO ends, before relaxing and in one cell of its face, in Sn, O₂ at 1.2 Å, Sn at 2.3 Å", "TbAs ends, before relaxing and in one cell of its face, in TbAs, TbAs at 2.9 Å", "the potential has no spin, and was given Y in place of Tb"], "other_endings": [], "bonding": "shortest distance across 3.20 Å (Tb–Sn, the film's atom first); contacts within 1.17 times their covalent radii and 0.7 Å of both atoms' shortest: Tb–Sn 6.9 per nm² at 3.20–3.58 Å", "structure": {"cell_A": [[3.797, 7.594, 0.0], [-7.594, 3.797, 0.0], [0.0, 0.0, 48.0]], "symbols": "Sn O O Sn Sn O O Sn Sn O O Sn Sn O O Sn Sn O O Sn Sn O O Sn Sn O O Sn Sn O O Sn Sn O O Sn Sn O O Sn Sn O O Sn Sn O O Sn Sn O O Sn Sn O O Sn Sn O O Sn Sn O O Sn Sn O O Sn Sn O O Sn Sn O O Sn Sn O O Sn Sn O O Sn Sn O O Sn Sn O O Sn Sn O O Sn Sn O O Sn Tb As Tb As Tb As Tb As Tb As Tb As Tb As Tb As Tb As Tb As Tb As Tb As Tb As Tb As Tb As Tb As", "substrate_atoms": 100, "positions_from_the_learned_potential_A": [[-3.8, 5.7, 7.25], [-3.8, 3.8, 8.41], [-1.9, 5.7, 8.41], [-1.9, 3.8, 9.56], [-3.8, 5.7, 12.15], [-3.8, 3.8, 13.31], [-1.9, 5.7, 13.31], [-1.9, 3.8, 14.46], [-3.8, 5.7, 16.92], [-3.8, 3.8, 18.08], [-1.9, 5.7, 18.08], [-1.9, 3.8, 19.23], [-3.8, 5.7, 21.7], [-3.8, 3.8, 22.85], [-1.9, 5.7, 22.85], [-1.9, 3.8, 24.0], [-3.8, 5.7, 26.88], [-3.62, 3.76, 27.98], [-1.86, 5.87, 27.99], [-1.71, 3.79, 29.01], [-3.8, 9.5, 7.25], [-3.8, 7.6, 8.41], [-1.9, 9.5, 8.41], [-1.9, 7.6, 9.56], [-3.8, 9.49, 12.15], [-3.8, 7.59, 13.31], [-1.9, 9.49, 13.31], [-1.9, 7.59, 14.46], [-3.8, 9.49, 16.92], [-3.8, 7.59, 18.08], [-1.9, 9.49, 18.08], [-1.9, 7.59, 19.23], [-3.8, 9.49, 21.7], [-3.8, 7.59, 22.85], [-1.9, 9.49, 22.85], [-1.9, 7.59, 24.0], [-3.9, 9.45, 26.72], [-3.96, 7.62, 28.02], [-1.89, 9.48, 27.57], [-1.88, 7.78, 29.02], [-0.0, 1.9, 7.25], [-0.01, 0.0, 8.41], [-5.7, 5.7, 8.41], [-5.7, 3.8, 9.56], [-0.0, 1.9, 12.15], [0.0, 0.0, 13.31], [-5.7, 5.7, 13.31], [-5.7, 3.8, 14.46], [-0.0, 1.9, 16.92], [0.0, 0.0, 18.08], [-5.7, 5.7, 18.08], [-5.7, 3.8, 19.23], [-0.0, 1.9, 21.7], [0.0, 0.0, 22.85], [-5.7, 5.7, 22.85], [-5.7, 3.8, 24.0], [0.04, 1.79, 26.72], [-3.83, 11.23, 27.98], [-5.73, 5.53, 28.01], [-5.7, 3.6, 29.02], [-0.0, 5.7, 7.25], [-0.01, 3.8, 8.41], [1.89, 5.7, 8.41], [1.89, 3.8, 9.56], [-0.0, 5.7, 12.15], [-0.0, 3.8, 13.31], [1.9, 5.7, 13.31], [1.9, 3.8, 14.46], [-0.0, 5.7, 16.92], [-0.0, 3.8, 18.08], [1.9, 5.7, 18.08], [1.9, 3.8, 19.23], [-0.0, 5.7, 21.7], [-0.0, 3.8, 22.85], [1.9, 5.7, 22.85], [1.9, 3.8, 24.0], [-0.03, 5.8, 26.72], [-0.0, 3.8, 27.57], [1.75, 5.73, 27.98], [1.71, 3.8, 29.03], [-3.8, 1.9, 7.25], [-0.01, 7.6, 8.41], [-1.9, 1.9, 8.41], [1.89, 7.6, 9.56], [-0.0, 9.49, 12.15], [-0.0, 7.59, 13.31], [-1.9, 1.9, 13.31], [1.9, 7.59, 14.46], [-0.0, 9.49, 16.92], [-0.0, 7.59, 18.08], [-1.9, 1.9, 18.08], [1.9, 7.59, 19.23], [-0.0, 9.49, 21.7], [-0.0, 7.59, 22.85], [-1.9, 1.9, 22.85], [1.9, 7.59, 24.0], [-3.68, 1.92, 26.71], [0.05, 7.74, 27.98], [-1.74, 1.85, 27.98], [1.91, 7.59, 29.07], [-0.92, 6.59, 40.61], [-3.77, 5.64, 40.75], [-3.76, 5.64, 37.85], [-0.92, 6.59, 37.82], [-0.9, 6.59, 34.93], [-1.87, 9.44, 34.94], [-3.77, 5.64, 32.24], [-0.9, 6.52, 32.07], [-2.82, 2.79, 40.61], [-1.87, 9.44, 40.75], [-1.86, 9.44, 37.85], [-2.82, 2.79, 37.82], [-2.82, 2.78, 34.93], [-3.77, 5.64, 34.99], [-1.87, 9.44, 32.05], [-2.89, 2.77, 32.07], [-4.72, 8.49, 40.61], [0.03, 3.74, 40.75], [0.03, 3.74, 37.85], [-4.72, 8.49, 37.82], [-4.71, 8.5, 34.93], [1.93, 7.54, 34.99], [0.03, 3.75, 32.05], [-4.65, 8.51, 32.07], [-6.62, 4.69, 40.61], [1.93, 7.54, 40.75], [1.93, 7.54, 37.85], [-6.62, 4.69, 37.82], [-6.63, 4.7, 34.94], [0.03, 3.75, 34.94], [1.93, 7.54, 32.18], [-6.64, 4.77, 32.07]], "relaxed_positions_A": [[-3.8, 5.7, 7.25], [-3.8, 3.8, 8.41], [-1.9, 5.7, 8.41], [-1.9, 3.8, 9.56], [-3.8, 5.7, 12.15], [-3.8, 3.8, 13.31], [-1.9, 5.7, 13.31], [-1.9, 3.8, 14.46], [-3.8, 5.7, 16.92], [-3.8, 3.8, 18.08], [-1.9, 5.7, 18.08], [-1.9, 3.8, 19.23], [-3.8, 5.7, 21.7], [-3.8, 3.8, 22.85], [-1.9, 5.7, 22.85], [-1.9, 3.8, 24.0], [-3.8, 5.7, 26.74], [-3.64, 3.77, 27.86], [-1.87, 5.85, 27.86], [-1.73, 3.79, 28.92], [-3.8, 9.5, 7.25], [-3.8, 7.6, 8.41], [-1.9, 9.5, 8.41], [-1.9, 7.6, 9.56], [-3.8, 9.49, 12.15], [-3.8, 7.59, 13.31], [-1.9, 9.49, 13.31], [-1.9, 7.59, 14.46], [-3.8, 9.49, 16.92], [-3.8, 7.59, 18.08], [-1.9, 9.49, 18.08], [-1.9, 7.59, 19.23], [-3.8, 9.49, 21.7], [-3.8, 7.59, 22.85], [-1.9, 9.49, 22.85], [-1.9, 7.59, 24.0], [-3.9, 9.45, 26.6], [-3.95, 7.62, 27.87], [-1.9, 9.48, 27.48], [-1.89, 7.76, 28.92], [-0.0, 1.9, 7.25], [-0.01, 0.0, 8.41], [-5.7, 5.7, 8.41], [-5.7, 3.8, 9.56], [0.0, 1.9, 12.15], [0.0, 0.0, 13.31], [-5.7, 5.7, 13.31], [-5.7, 3.8, 14.46], [0.0, 1.9, 16.92], [0.0, 0.0, 18.08], [-5.7, 5.7, 18.08], [-5.7, 3.8, 19.23], [0.0, 1.9, 21.7], [0.0, 0.0, 22.85], [-5.7, 5.7, 22.85], [-5.7, 3.8, 24.0], [0.04, 1.79, 26.6], [-3.83, 11.25, 27.84], [-5.72, 5.54, 27.87], [-5.69, 3.62, 28.92], [-0.0, 5.7, 7.25], [-0.01, 3.8, 8.41], [1.89, 5.7, 8.41], [1.89, 3.8, 9.56], [0.0, 5.7, 12.15], [0.0, 3.8, 13.31], [1.9, 5.7, 13.31], [1.9, 3.8, 14.46], [0.0, 5.7, 16.92], [0.0, 3.8, 18.08], [1.9, 5.7, 18.08], [1.9, 3.8, 19.23], [0.0, 5.7, 21.7], [0.0, 3.8, 22.85], [1.9, 5.7, 22.85], [1.9, 3.8, 24.0], [-0.03, 5.79, 26.6], [-0.0, 3.79, 27.48], [1.77, 5.72, 27.84], [1.73, 3.8, 28.92], [-3.8, 1.9, 7.25], [-0.01, 7.6, 8.41], [-1.9, 1.9, 8.41], [1.89, 7.6, 9.56], [0.0, 9.49, 12.15], [0.0, 7.59, 13.31], [-1.9, 1.9, 13.31], [1.9, 7.59, 14.46], [0.0, 9.49, 16.92], [0.0, 7.59, 18.08], [-1.9, 1.9, 18.08], [1.9, 7.59, 19.23], [0.0, 9.49, 21.7], [0.0, 7.59, 22.85], [-1.9, 1.9, 22.85], [1.9, 7.59, 24.0], [-3.69, 1.92, 26.6], [0.04, 7.72, 27.84], [-1.76, 1.86, 27.84], [1.9, 7.59, 28.95], [-0.93, 6.6, 40.59], [-3.77, 5.65, 40.73], [-3.77, 5.65, 37.83], [-0.93, 6.6, 37.8], [-0.91, 6.6, 34.91], [-1.87, 9.45, 34.92], [-3.77, 5.65, 32.2], [-0.9, 6.54, 32.01], [-2.82, 2.8, 40.59], [-1.87, 9.45, 40.73], [-1.87, 9.45, 37.83], [-2.82, 2.8, 37.8], [-2.82, 2.79, 34.91], [-3.77, 5.65, 34.94], [-1.87, 9.45, 32.03], [-2.89, 2.78, 32.01], [-4.72, 8.5, 40.59], [0.03, 3.75, 40.73], [0.03, 3.75, 37.83], [-4.72, 8.5, 37.8], [-4.72, 8.51, 34.91], [1.92, 7.55, 34.96], [0.03, 3.76, 32.03], [-4.65, 8.53, 32.01], [-6.62, 4.7, 40.59], [1.92, 7.55, 40.73], [1.93, 7.55, 37.83], [-6.62, 4.7, 37.8], [-6.63, 4.7, 34.91], [0.03, 3.75, 34.92], [1.92, 7.55, 32.15], [-6.65, 4.78, 32.01]], "largest_force_eV_per_A": 0.05}, "notes_on_the_results": {"warnings": ["r²SCAN all but closes SnO's gap, so its edges are less sure.", "The Fermi level has reached r²SCAN's own conduction band, whose carriers hold it back, so the barriers are less sure. The edges are read just behind the relaxed atoms.", "A negative barrier's size isn't reliable, since the edges were corrected after the charge had settled, and the k-mesh misses the band's extremum. It means that there is little or no barrier, and that the other is about the gap.", "TbAs has few states at its Fermi level, which its faces, strain or doping can therefore move, and it's calculated without spin–orbit coupling."]}, "run_times": ["structure search with the learned potential PET-MAD and D3 (132 atoms): 282 s on 16 vCPUs (AMD EPYC).", "r²SCAN+rVV10 potentials and edges of a bulk crystal in our DFT code (4 atoms): 7 s on 16 vCPUs (Intel Xeon).", "HSE06 band edges of a bulk crystal in our DFT code (4 atoms): 8 s on 16 vCPUs (AMD EPYC).", "r²SCAN+rVV10 relaxation of a slab in our DFT code, 3 runs (32 to 132 atoms): 28 to 352 s each on 16 vCPUs (Intel Xeon).", "r²SCAN+rVV10 single point of a slab in our DFT code, 2 runs (100 to 132 atoms): 159 to 297 s each on 60 vCPUs (Intel Xeon).", "r²SCAN+rVV10 single point of a slab in our DFT code (32 atoms): 39 s on 16 vCPUs (Intel Xeon)."]}